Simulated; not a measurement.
{"material": "Pmn2₁ Cu₃PSe₄(010) on Cmc2₁ Rb₂Se₃(110)", "family": "junctions of semiconductors and insulators", "design": {"substrate": "Rb2Se3", "film": "Cu3PSe4", "fit": 1}, "method": "One abrupt interface between two stoichiometric slabs in vacuum, at 0 K, with the film strained to the substrate. Indices are on the axes of each space group's standard setting. Each crystal was relaxed beforehand in r²SCAN+rVV10 in VASP. The learned potential PET-MAD ranked its faces and endings, and with D3 chose the arrangement, and but for magnetic metals and some other magnets set the film's thinning and inner displacements and each slab's far face, which DFT holds as they are. r²SCAN+rVV10 in our DFT code (PAW, 480 eV, dipole correction) relaxed up to 6 Å on each side of the interface, and the same atoms of each slab alone, for up to three pairs of endings. The values are those of the pair with the highest work of separation less the cost of its two cuts, which is the potential's less what the bare slabs gain in DFT. Band edges are those of the unstrained bulk crystals in HSE06, plus any spin–orbit shift from r²SCAN in VASP, lined up by the atoms' potentials in each slab's middle, and followed to the interface along any field there.", "check_against_measurements": {"summary": "The valence offsets were compared with published measurements on 103 pairs, whatever face was measured, and the conduction offsets on 40, many of them derived from measured gaps. They were 0.91 and 0.93 eV off (root mean square). Half of the valence offsets were within 0.38 eV, but 19 missed by over 1 eV, and the worst by 3.9 eV. Sorted afterwards, those with a face that is said to be made neutral by a partly filled plane, or with a warning of a field, did no better than predicting no change, and those with a gap of over 6 eV were about 1.2 eV off. The work and the dipole are unchecked. About a fifth of the library was added after this comparison: most of its magnets, ordered alloys and semimetals, every crystal of over 24 atoms, and those with Pr, Nd or a noble gas.", "properties": {"valence offset": {"bar": "missed, with a mean error in a change of 0.92 eV, against a bar of 0.35 and 1.76 for predicting no change", "least_change_taken_as_resolved": "0.95 eV"}, "conduction offset": {"bar": "missed, with a mean error in a change of 0.70 eV, against a bar of 0.35 and 1.42 for predicting no change", "least_change_taken_as_resolved": "0.95 eV"}}}, "warnings": ["Nothing tests how far the two crystals would react in time, or whether this interface could be grown. Other faces, endings or oxygen contents can give very different values."], "substrate": {"formula": "Rb2Se3", "space_group": "Cmc2_1", "lattice_lengths_A": [7.808, 10.818, 7.88], "face": "(110)", "cells_in_the_ending": 1, "outer_planes_before_relaxing": "RbSe, Se at 1.3 Å, RbSe at 2.1 Å", "on_the_relaxed_bare_face": "each element's outermost atom lies at a depth of 0.0 Å for Se and 0.1 Å for Rb", "hse06_gap_eV": 1.54, "r2scan_rvv10_gap_without_spin_orbit_coupling_eV": 0.94, "spin_orbit_coupling_included": true, "bare_ionisation_energy_eV": 4.42, "bare_electron_affinity_eV": 2.88}, "film": {"formula": "Cu3PSe4", "space_group": "Pmn2_1", "lattice_lengths_A": [7.638, 6.639, 6.357], "face": "(010)", "cells_in_the_ending": 1, "outer_planes_before_relaxing": "Cu₂Se₂, CuPSe₂ at 1.2 Å", "on_the_relaxed_bare_face": "each element's outermost atom lies at a depth of 0.0 Å for Se, 0.8 Å for Cu and 1.0 Å for P", "note": "The lattice lengths are the unstrained crystal's, and the bare levels the strained film's.", "hse06_gap_eV": 1.07, "r2scan_rvv10_gap_without_spin_orbit_coupling_eV": 0.37, "spin_orbit_coupling_included": true, "bare_ionisation_energy_eV": 5.31, "bare_electron_affinity_eV": 4.24}, "fit": "1 cell of Cu₃PSe₄(010) on 1 of Rb₂Se₃(110), with [001] along [1-10], in 52.6 Å² and 104 atoms; the film is strained by +4.9% and +3.2% in the plane and −3.1% along its normal", "values": {"valence_offset_eV": 0.44, "conduction_offset_eV": -0.03, "work_of_separation_J_per_m2": 0.41, "shortest_distance_across_A": 2.38, "interface_dipole_eV": 1.33, "alignment": "between types I and II, as the two conduction edges are nearly level"}, "standard_errors": {}, "definitions": {"valence_offset_eV": "The film's valence edge less the substrate's.", "conduction_offset_eV": "The film's conduction edge less the substrate's.", "work_of_separation_J_per_m2": "The energy to part the interface into two relaxed slabs, with the film still strained.", "shortest_distance_across_A": "The shortest distance between an atom of the substrate and one of the film.", "interface_dipole_eV": "How far joining raises the film's levels against the substrate's, from where a common vacuum level puts them."}, "search": ["the learned potential PET-MAD, with D3's dispersion, relaxed 32 placings, and has a work of separation of 0.43 J/m² for this one", "Rb₂Se₃ ends, before relaxing and in one cell of its face, in RbSe, Se at 1.3 Å, RbSe at 2.1 Å", "Cu₃PSe₄ ends, before relaxing and in one cell of its face, in Cu₂Se₂, CuPSe₂ at 1.2 Å"], "other_endings": [], "bonding": "shortest distance across 2.38 Å (Cu–Se, the film's atom first); contacts within 1.17 times their covalent radii and 0.7 Å of both atoms' shortest: Cu–Se 1.9 per nm² at 2.38 Å, Se–Rb 3.8 per nm² at 3.38–3.48 Å, Cu–Rb 1.9 per nm² at 3.66 Å", "structure": {"cell_A": [[6.671, 0.0, 0.0], [0.0, 7.88, 0.0], [0.0, 0.0, 64.0]], "symbols": "Rb Se Se Rb Se Se Rb Se Se Rb Rb Se Se Rb Se Se Rb Se Se Rb Rb Se Se Rb Se Se Rb Se Se Rb Rb Se Se Rb Se Se Rb Se Se Rb Se Se Cu Cu Se P Cu Se Se Cu P Se Cu Cu Se Se Se Se Cu Cu Se P Cu Se Se Cu P Se Cu Cu Se Se Se Se Cu Cu Se P Cu Se Se Cu P Se Cu Cu Se Se Se Se Cu Cu Se P Cu Se Se Cu P Se Cu Cu Se Se", "substrate_atoms": 40, "positions_from_the_learned_potential_A": [[5.36, 0.15, 7.13], [2.04, 0.95, 6.98], [0.81, 2.46, 8.33], [1.75, 6.05, 9.08], [5.13, 5.17, 9.15], [0.15, 1.2, 10.24], [3.54, 2.2, 10.26], [4.53, 6.54, 11.02], [2.99, 5.16, 12.24], [6.35, 3.94, 12.36], [1.05, 0.0, 13.35], [4.41, 1.22, 13.47], [2.89, 2.62, 14.68], [3.89, 6.16, 15.4], [0.61, 5.16, 15.54], [2.23, 1.22, 16.5], [5.61, 2.22, 16.64], [6.61, 6.56, 17.37], [5.09, 5.16, 18.57], [1.79, 3.94, 18.69], [3.15, 0.0, 19.68], [6.52, 1.22, 19.8], [4.99, 2.62, 21.01], [5.99, 6.16, 21.73], [2.71, 5.16, 21.87], [4.33, 1.22, 22.83], [1.04, 2.22, 22.97], [2.05, 6.56, 23.7], [0.52, 5.16, 24.9], [3.89, 3.94, 25.02], [5.25, 0.0, 26.01], [1.95, 1.22, 26.13], [0.42, 2.6, 27.36], [1.39, 6.18, 28.07], [4.74, 5.12, 28.12], [6.44, 1.21, 29.19], [3.13, 2.05, 29.46], [4.18, 6.51, 29.96], [2.78, 5.06, 31.28], [6.25, 4.11, 31.08], [1.78, 6.12, 57.01], [1.79, 2.38, 57.02], [6.26, 6.15, 56.21], [6.27, 2.34, 56.21], [4.88, 4.24, 56.33], [2.56, 4.25, 56.01], [2.55, 0.31, 55.83], [5.08, 0.3, 55.86], [1.78, 4.24, 53.88], [5.99, 4.25, 54.15], [5.91, 0.3, 53.76], [1.56, 0.3, 53.62], [2.68, 6.2, 52.84], [2.69, 2.28, 52.85], [5.1, 6.29, 52.78], [5.11, 2.19, 52.78], [1.77, 6.13, 50.62], [1.77, 2.35, 50.62], [6.0, 6.22, 50.54], [6.01, 2.26, 50.54], [4.9, 4.24, 49.68], [2.58, 4.24, 49.59], [2.61, 0.3, 49.46], [5.09, 0.3, 49.48], [1.75, 4.24, 47.49], [5.94, 4.24, 47.5], [5.91, 0.3, 47.38], [1.57, 0.3, 47.28], [2.67, 6.2, 46.42], [2.68, 2.28, 46.43], [5.1, 6.29, 46.35], [5.11, 2.19, 46.35], [1.77, 6.13, 44.18], [1.77, 2.35, 44.19], [6.0, 6.22, 44.11], [6.01, 2.26, 44.1], [4.9, 4.24, 43.25], [2.58, 4.24, 43.15], [2.61, 0.3, 43.03], [5.09, 0.3, 43.04], [1.75, 4.24, 41.05], [5.94, 4.24, 41.07], [5.91, 0.3, 40.94], [1.57, 0.3, 40.85], [2.67, 6.2, 39.99], [2.68, 2.28, 40.0], [5.1, 6.29, 39.91], [5.11, 2.19, 39.91], [1.8, 6.17, 37.72], [1.8, 2.34, 37.74], [6.05, 6.23, 37.7], [6.04, 2.28, 37.69], [4.91, 4.26, 36.88], [2.59, 4.26, 36.77], [2.69, 0.38, 36.44], [5.16, 0.31, 36.65], [1.74, 4.16, 34.66], [5.91, 4.2, 34.69], [5.97, 0.25, 34.53], [1.62, 0.13, 34.26], [2.78, 5.98, 33.49], [2.86, 2.11, 34.27], [5.18, 6.29, 33.53], [5.1, 2.13, 33.54]], "relaxed_positions_A": [[5.36, 0.15, 7.13], [2.04, 0.95, 6.98], [0.81, 2.46, 8.33], [1.75, 6.05, 9.08], [5.13, 5.17, 9.15], [0.15, 1.2, 10.24], [3.54, 2.2, 10.26], [4.53, 6.54, 11.02], [2.99, 5.16, 12.24], [6.35, 3.94, 12.36], [1.05, 0.0, 13.35], [4.41, 1.22, 13.47], [2.89, 2.62, 14.68], [3.89, 6.16, 15.4], [0.61, 5.16, 15.54], [2.23, 1.22, 16.5], [5.61, 2.22, 16.64], [6.61, 6.56, 17.37], [5.09, 5.16, 18.57], [1.79, 3.94, 18.69], [3.15, 0.0, 19.68], [6.52, 1.22, 19.8], [4.99, 2.62, 21.01], [5.99, 6.16, 21.73], [2.71, 5.16, 21.87], [4.33, 1.22, 22.83], [1.04, 2.22, 22.97], [2.05, 6.56, 23.7], [0.52, 5.16, 24.9], [3.89, 3.94, 25.02], [5.25, 0.0, 26.01], [1.95, 1.22, 26.13], [0.42, 2.6, 27.36], [1.38, 6.17, 28.06], [4.73, 5.1, 28.1], [6.43, 1.19, 29.18], [3.12, 2.05, 29.46], [4.2, 6.52, 29.9], [2.79, 5.08, 31.23], [6.25, 4.11, 31.06], [1.81, 6.12, 57.03], [1.81, 2.38, 57.04], [6.28, 6.15, 56.23], [6.29, 2.34, 56.23], [4.9, 4.24, 56.35], [2.58, 4.25, 56.03], [2.57, 0.31, 55.84], [5.1, 0.3, 55.88], [1.81, 4.24, 53.9], [6.01, 4.25, 54.16], [5.93, 0.3, 53.78], [1.58, 0.3, 53.64], [2.71, 6.2, 52.86], [2.71, 2.28, 52.87], [5.13, 6.29, 52.8], [5.13, 2.19, 52.8], [1.79, 6.13, 50.63], [1.8, 2.35, 50.64], [6.03, 6.22, 50.56], [6.04, 2.26, 50.56], [4.93, 4.24, 49.7], [2.6, 4.24, 49.6], [2.63, 0.3, 49.48], [5.11, 0.3, 49.5], [1.78, 4.24, 47.5], [5.96, 4.24, 47.52], [5.94, 0.3, 47.39], [1.59, 0.3, 47.3], [2.7, 6.2, 46.44], [2.7, 2.28, 46.45], [5.13, 6.29, 46.36], [5.13, 2.19, 46.36], [1.79, 6.13, 44.2], [1.8, 2.35, 44.2], [6.03, 6.22, 44.12], [6.04, 2.26, 44.12], [4.93, 4.24, 43.27], [2.6, 4.24, 43.17], [2.63, 0.3, 43.04], [5.11, 0.3, 43.06], [1.78, 4.24, 41.07], [5.96, 4.24, 41.09], [5.94, 0.3, 40.96], [1.59, 0.3, 40.86], [2.7, 6.2, 40.0], [2.7, 2.28, 40.01], [5.13, 6.29, 39.93], [5.13, 2.19, 39.93], [1.82, 6.18, 37.73], [1.81, 2.33, 37.76], [6.07, 6.24, 37.69], [6.06, 2.27, 37.69], [4.92, 4.25, 36.9], [2.61, 4.25, 36.75], [2.67, 0.35, 36.48], [5.15, 0.31, 36.66], [1.74, 4.18, 34.64], [5.92, 4.2, 34.7], [5.95, 0.26, 34.54], [1.62, 0.12, 34.29], [2.79, 5.99, 33.44], [2.84, 2.1, 34.27], [5.17, 6.29, 33.54], [5.08, 2.15, 33.56]], "largest_force_eV_per_A": 0.024}, "run_times": ["structure search with the learned potential PET-MAD and D3 (104 atoms): 221 s on 16 vCPUs (AMD EPYC).", "r²SCAN+rVV10 potentials and edges of a bulk crystal in our DFT code, 2 runs (10 to 16 atoms): 9 to 10 s each on 16 vCPUs (AMD EPYC).", "HSE06 band edges of a bulk crystal in our DFT code, 2 runs (10 to 16 atoms): 11 to 28 s each on 16 vCPUs (AMD EPYC).", "r²SCAN+rVV10 relaxation of a slab in our DFT code, 3 runs (40 to 104 atoms): 68 to 380 s each on 16 vCPUs (Intel Xeon).", "r²SCAN+rVV10 single point of a slab in our DFT code, 3 runs (40 to 104 atoms): 55 to 458 s each on 16 vCPUs (Intel Xeon)."]}